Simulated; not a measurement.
{"material": "P-42₁m BaSe₃(100) on P-1 In₄Sn₃O₁₂(001)", "family": "junctions of semiconductors and insulators", "design": {"substrate": "In4Sn3O12", "film": "BaSe3", "fit": 1}, "method": "One abrupt interface between two stoichiometric slabs in vacuum, at 0 K, with the film strained to the substrate. Indices are on the axes of each space group's standard setting. Each crystal was relaxed beforehand in r²SCAN+rVV10 in VASP. The learned potential PET-MAD ranked its faces and endings, and with D3 chose the arrangement, and but for magnetic metals and some other magnets set the film's thinning and inner displacements and each slab's far face, which DFT holds as they are. r²SCAN+rVV10 in our DFT code (PAW, 480 eV, dipole correction) relaxed up to 6 Å on each side of the interface, and the same atoms of each slab alone, for up to three pairs of endings. The values are those of the pair with the highest work of separation less the cost of its two cuts, which is the potential's less what the bare slabs gain in DFT. Band edges are those of the unstrained bulk crystals in HSE06, plus any spin–orbit shift from r²SCAN in VASP, lined up by the atoms' potentials in each slab's middle, and followed to the interface along any field there.", "check_against_measurements": {"summary": "The valence offsets were compared with published measurements on 103 pairs, whatever face was measured, and the conduction offsets on 40, many of them derived from measured gaps. They were 0.91 and 0.93 eV off (root mean square). Half of the valence offsets were within 0.38 eV, but 19 missed by over 1 eV, and the worst by 3.9 eV. Sorted afterwards, those with a face that is said to be made neutral by a partly filled plane, or with a warning of a field, did no better than predicting no change, and those with a gap of over 6 eV were about 1.2 eV off. The work and the dipole are unchecked. About a fifth of the library was added after this comparison: most of its magnets, ordered alloys and semimetals, every crystal of over 24 atoms, and those with Pr, Nd or a noble gas.", "properties": {"valence offset": {"bar": "missed, with a mean error in a change of 0.92 eV, against a bar of 0.35 and 1.76 for predicting no change", "least_change_taken_as_resolved": "0.95 eV"}, "conduction offset": {"bar": "missed, with a mean error in a change of 0.70 eV, against a bar of 0.35 and 1.42 for predicting no change", "least_change_taken_as_resolved": "0.95 eV"}}}, "warnings": ["Only those faces of In₄Sn₃O₁₂ that have small cells were tried, so it may have one of lower energy.", "In₄Sn₃O₁₂ is an ordered cell, which stands for a crystal whose mixed atoms are usually disordered.", "Nothing tests how far the two crystals would react in time, or whether this interface could be grown. Other faces, endings or oxygen contents can give very different values."], "caution": "Some of these results are doubtful; see the notes after them.", "substrate": {"formula": "In4Sn3O12", "space_group": "P-1", "lattice_lengths_A": [6.178, 6.266, 12.492], "face": "(001)", "cells_in_the_ending": 1, "outer_planes_before_relaxing": "InO₂, SnO at 0.7 Å, O at 1.5 Å, InO at 1.9 Å", "on_the_relaxed_bare_face": "each element's outermost atom lies at a depth of 0.0 Å for O, 0.4 Å for In and 1.2 Å for Sn", "hse06_gap_eV": 2.78, "r2scan_rvv10_gap_without_spin_orbit_coupling_eV": 1.78, "spin_orbit_coupling_included": true, "bare_ionisation_energy_eV": 8.27, "bare_electron_affinity_eV": 5.49}, "film": {"formula": "BaSe3", "space_group": "P-42_1m", "lattice_lengths_A": [7.308, 7.308, 4.229], "face": "(100)", "cells_in_the_ending": 1, "outer_planes_before_relaxing": "Se, BaSe at 1.4 Å, Se at 2.8 Å", "on_the_relaxed_bare_face": "each element's outermost atom lies at a depth of 0.0 Å for Se and 1.7 Å for Ba", "note": "The lattice lengths are the unstrained crystal's, and the bare levels the strained film's.", "hse06_gap_eV": 1.86, "r2scan_rvv10_gap_without_spin_orbit_coupling_eV": 1.33, "spin_orbit_coupling_included": true, "bare_ionisation_energy_eV": 5.88, "bare_electron_affinity_eV": 4.03}, "fit": "4 cells of BaSe₃(100) on 3 of In₄Sn₃O₁₂(001), with [001] along [110], in 114.6 Å² and 340 atoms; the film is strained by −2.5% and −4.9% in the plane and +3.6% along its normal", "values": {"valence_offset_eV": 2.41, "conduction_offset_eV": 1.49, "work_of_separation_J_per_m2": 0.93, "shortest_distance_across_A": 1.82, "interface_dipole_eV": 0.02, "alignment": "staggered (type II), with the lower conduction edge in In₄Sn₃O₁₂ and the higher valence edge in BaSe₃"}, "standard_errors": {"work_of_separation_J_per_m2": 0.15, "valence_offset_eV": 0.25, "conduction_offset_eV": 0.25, "interface_dipole_eV": 0.22, "shortest_distance_across_A": 0.03}, "definitions": {"valence_offset_eV": "The film's valence edge less the substrate's.", "conduction_offset_eV": "The film's conduction edge less the substrate's.", "work_of_separation_J_per_m2": "The energy to part the interface into two relaxed slabs, with the film still strained.", "shortest_distance_across_A": "The shortest distance between an atom of the substrate and one of the film.", "interface_dipole_eV": "How far joining raises the film's levels against the substrate's, from where a common vacuum level puts them.", "standard_errors": "Rough allowances for tied endings, a field in a slab, charge in r²SCAN's bands or a semimetal's gap on the k-mesh. They aren't statistical, and leave out the method's own error."}, "search": ["the learned potential PET-MAD, with D3's dispersion, relaxed 48 placings of 3 pairs of endings, and has a work of separation of 0.98 J/m² for this one", "In₄Sn₃O₁₂ ends, before relaxing and in one cell of its face, in InO₂, SnO at 0.7 Å, O at 1.5 Å, InO at 1.9 Å", "BaSe₃ ends, before relaxing and in one cell of its face, in Se, BaSe at 1.4 Å, Se at 2.8 Å"], "other_endings": ["in the same DFT with In₄Sn₃O₁₂ ending in InO, O at 0.5 Å, SnO at 1.3 Å, InO₂ at 1.9 Å (the cut goes through a plane of InO₂, and leaves it partly filled, with InO), which ranks 0.11 J/m² behind: valence offset +2.68 eV, conduction offset +1.75 eV, dipole +0.05 eV and work of separation 0.81 J/m², with a bare ionisation energy of 8.51 eV for In₄Sn₃O₁₂ and Se–O nearest across (its joined cell's furthest atom, of Ba, moved 2.54 Å; less sure, for a field in a slab, charge in r²SCAN's own bands, a rearranged joined cell and the start of a reaction or of mixing)", "in the same DFT with In₄Sn₃O₁₂ ending in SnO₂, InO at 0.6 Å, O at 1.4 Å, InO at 1.9 Å, which ranks 0.16 J/m² behind: valence offset +2.12 eV, conduction offset +1.19 eV, dipole −0.17 eV and work of separation 0.64 J/m², with a bare ionisation energy of 8.17 eV for In₄Sn₃O₁₂ and Se–O nearest across (its joined cell's furthest atom, of Ba, moved 1.63 Å; less sure, for a field in a slab, charge in r²SCAN's own bands, a rearranged joined cell and the start of a reaction or of mixing)", "another pair of endings ties with the first, in this ranking or in the potential's alone, so its values could have come first"], "bonding": "shortest distance across 1.82 Å (Se–O, the film's atom first); contacts within 1.17 times their covalent radii and 0.7 Å of both atoms' shortest: Se–O 0.9 per nm² at 1.82 Å, Ba–O 4.4 per nm² at 2.45–3.09 Å, Se–Sn 1.7 per nm² at 2.60–2.70 Å, Se–In 2.6 per nm² at 2.63–2.79 Å", "structure": {"cell_A": [[5.167, 6.184, 0.0], [-13.366, 6.184, 0.0], [0.0, 0.0, 64.0]], "symbols": "O O In Sn O O In O O Sn O O In O In O Sn O O O O Sn O In O In O O Sn O O In O O Sn In O O O O In Sn O O In O O Sn O O In O In O Sn O O O O Sn O In O In O O Sn O O In O O Sn In O O O O In Sn O O In O O Sn O O In O In O Sn O O O O Sn O In O In O O Sn O O In O O Sn In O O O O In Sn O O In O O Sn O O In O In O Sn O O O O Sn O In O In O O Sn O O In O O Sn In O O O O In Sn O O In O O Sn O O In O In O Sn O O O O Sn O In O In O O Sn O O In O O Sn In O O O O In Sn O O In O O Sn O O In O In O Sn O O O O Sn O In O In O O Sn O O In O O Sn In O O Se Ba Se Se Se Ba Se Se Se Ba Se Se Se Ba Se Se Se Ba Se Se Se Ba Se Se Se Ba Se Se Se Ba Se Se Se Ba Se Se Se Ba Se Se Se Ba Se Se Se Ba Se Se Se Ba Se Se Se Ba Se Se Se Ba Se Se Se Ba Se Se Se Ba Se Se Se Ba Se Se Se Ba Se Se Se Ba Se Se Se Ba Se Se Se Ba Se Se Se Ba Se Se Se Ba Se Se Se Ba Se Se Se Ba Se Se Se Ba Se Se Se Ba Se Se", "substrate_atoms": 228, "positions_from_the_learned_potential_A": [[-7.91, 5.15, 6.76], [-5.38, 6.7, 7.02], [-9.64, 6.0, 7.15], [-5.27, 8.49, 7.94], [-3.28, 8.29, 7.56], [-5.72, 10.42, 8.09], [-7.7, 11.65, 8.38], [-6.82, 7.69, 8.96], [-9.06, 6.16, 9.23], [-2.54, 8.14, 9.48], [-7.37, 3.92, 9.83], [-4.52, 8.65, 9.94], [-4.85, 10.8, 10.23], [-11.84, 5.73, 10.45], [-5.87, 7.65, 11.3], [-1.85, 7.93, 11.41], [-7.81, 10.61, 11.77], [-8.79, 5.1, 11.89], [-5.97, 9.77, 11.94], [-4.33, 7.72, 12.89], [-6.66, 6.21, 12.94], [-2.49, 6.87, 13.04], [-7.43, 3.45, 13.48], [-4.44, 9.8, 13.55], [-9.83, 5.56, 14.32], [-5.51, 6.76, 14.63], [-5.78, 8.9, 14.89], [-1.88, 7.4, 14.96], [-7.69, 9.38, 15.4], [-7.47, 11.39, 15.78], [-3.45, 9.75, 16.03], [-8.81, 5.77, 16.22], [-4.48, 7.01, 16.54], [-6.87, 9.11, 17.29], [-4.79, 8.86, 17.34], [-11.94, 5.59, 17.82], [-10.05, 4.69, 18.0], [-1.66, 6.21, 18.01], [-5.54, 7.51, 18.9], [-3.33, 9.03, 18.9], [-1.44, 8.13, 19.08], [-8.59, 4.86, 19.56], [-7.51, 10.79, 19.62], [-2.72, 6.71, 20.37], [-4.57, 7.95, 20.69], [-4.76, 10.16, 20.88], [-6.92, 8.52, 21.12], [-6.7, 10.53, 21.5], [-5.32, 6.32, 21.94], [-7.59, 4.83, 22.01], [-1.69, 6.97, 22.28], [-3.55, 8.16, 22.59], [-3.77, 10.1, 23.36], [-5.95, 10.27, 23.42], [-4.7, 6.85, 23.87], [-6.71, 7.51, 23.97], [-9.05, 6.0, 24.02], [-7.43, 3.97, 25.03], [-4.57, 8.62, 25.01], [-6.57, 9.29, 25.1], [-11.51, 5.85, 25.55], [-7.53, 6.08, 25.59], [-1.53, 7.98, 26.45], [-3.37, 9.13, 26.68], [-8.81, 5.14, 27.12], [-5.93, 9.8, 27.04], [-10.79, 5.57, 27.45], [-4.33, 7.56, 27.74], [-12.64, 5.92, 28.1], [-6.65, 8.26, 28.42], [-2.45, 9.42, 28.72], [-10.01, 5.6, 29.47], [-7.96, 5.23, 29.16], [-3.72, 7.86, 29.74], [-1.74, 6.99, 29.89], [-5.46, 8.98, 29.96], [-8.92, 11.33, 6.76], [-11.56, 6.7, 7.02], [2.72, 6.0, 7.15], [1.92, 2.3, 7.94], [-9.46, 8.29, 7.56], [1.47, 4.24, 8.09], [-0.52, 5.46, 8.38], [0.37, 1.51, 8.96], [3.3, 6.16, 9.23], [-8.71, 8.14, 9.48], [-8.38, 10.11, 9.83], [-10.7, 8.65, 9.94], [2.34, 4.61, 10.23], [0.51, 5.73, 10.45], [-12.05, 7.65, 11.3], [-8.03, 7.93, 11.41], [-0.62, 4.43, 11.77], [3.56, 5.1, 11.89], [1.22, 3.58, 11.94], [-10.5, 7.72, 12.89], [-12.84, 6.21, 12.94], [-8.67, 6.87, 13.04], [-8.44, 9.63, 13.48], [2.75, 3.62, 13.55], [2.53, 5.56, 14.32], [-11.69, 6.76, 14.63], [1.41, 2.71, 14.89], [-8.06, 7.4, 14.96], [-0.5, 3.19, 15.4], [-0.28, 5.2, 15.78], [-9.63, 9.75, 16.03], [3.54, 5.77, 16.22], [-10.65, 7.01, 16.54], [0.32, 2.93, 17.29], [-10.96, 8.86, 17.34], [0.42, 5.59, 17.82], [2.31, 4.69, 18.0], [-7.84, 6.21, 18.01], [-11.72, 7.51, 18.9], [-9.51, 9.03, 18.9], [-7.62, 8.13, 19.08], [3.76, 4.86, 19.56], [-0.33, 4.61, 19.62], [-8.9, 6.71, 20.37], [-10.74, 7.95, 20.69], [2.43, 3.97, 20.88], [0.27, 2.34, 21.12], [0.49, 4.35, 21.5], [-11.49, 6.32, 21.94], [-8.61, 11.01, 22.01], [-7.87, 6.97, 22.28], [-9.73, 8.16, 22.59], [-9.95, 10.1, 23.36], [1.24, 4.09, 23.42], [-10.88, 6.85, 23.87], [0.48, 1.33, 23.97], [3.3, 6.0, 24.02], [-8.42, 10.14, 25.01], [-10.77, 8.65, 25.01], [0.6, 3.12, 25.1], [0.86, 5.81, 25.52], [4.85, 6.06, 25.56], [-7.72, 7.99, 26.47], [-9.55, 9.16, 26.64], [3.52, 5.16, 27.03], [1.18, 3.63, 27.08], [1.54, 5.61, 27.44], [-10.6, 7.62, 27.69], [-0.36, 6.02, 27.94], [0.51, 2.0, 28.32], [-8.69, 9.48, 28.7], [2.25, 5.52, 29.37], [4.26, 5.24, 29.09], [-9.74, 7.83, 29.61], [-7.86, 7.15, 29.98], [1.75, 2.39, 30.11], [-1.73, 5.15, 6.76], [0.8, 6.7, 7.02], [-3.46, 6.0, 7.15], [-4.26, 2.3, 7.94], [-2.27, 2.1, 7.56], [-4.71, 4.24, 8.09], [-6.69, 5.46, 8.38], [-0.64, 7.69, 8.96], [-2.88, 6.16, 9.23], [-1.52, 1.96, 9.48], [-1.19, 3.92, 9.83], [-3.51, 2.46, 9.94], [-3.84, 4.61, 10.23], [-5.67, 5.73, 10.45], [0.3, 7.65, 11.3], [-0.84, 1.75, 11.41], [-6.8, 4.43, 11.77], [-2.62, 5.1, 11.89], [-4.96, 3.58, 11.94], [-3.31, 1.54, 12.89], [-0.49, 6.21, 12.94], [-1.48, 0.69, 13.04], [-1.25, 3.45, 13.48], [-3.43, 3.62, 13.55], [-3.65, 5.56, 14.32], [0.67, 6.76, 14.63], [-4.77, 2.71, 14.89], [-0.87, 1.21, 14.96], [-6.68, 3.19, 15.4], [-6.45, 5.2, 15.78], [-2.44, 3.56, 16.03], [-2.63, 5.77, 16.22], [1.7, 7.01, 16.54], [-5.86, 2.93, 17.29], [-3.77, 2.67, 17.34], [-5.76, 5.59, 17.82], [-3.87, 4.69, 18.0], [4.52, 6.21, 18.01], [0.64, 7.51, 18.9], [-2.32, 2.85, 18.9], [-0.43, 1.95, 19.08], [-2.41, 4.86, 19.56], [-6.5, 4.61, 19.62], [3.46, 6.71, 20.37], [-3.55, 1.77, 20.69], [-3.75, 3.97, 20.88], [-0.74, 8.52, 21.12], [-5.68, 4.35, 21.5], [0.86, 6.32, 21.94], [-1.42, 4.83, 22.01], [-0.68, 0.78, 22.28], [-2.54, 1.98, 22.59], [-2.76, 3.92, 23.36], [-4.93, 4.09, 23.42], [1.47, 6.85, 23.87], [-0.53, 7.51, 23.97], [-2.87, 6.0, 24.02], [-1.24, 3.95, 25.02], [-3.59, 2.45, 25.02], [-5.59, 3.11, 25.12], [-5.37, 5.82, 25.53], [-1.32, 6.09, 25.55], [-0.55, 1.78, 26.44], [-2.39, 2.93, 26.67], [-2.71, 5.12, 26.92], [-5.01, 3.62, 27.1], [-4.67, 5.58, 27.43], [1.72, 7.66, 27.79], [-6.51, 6.05, 28.06], [-0.44, 8.23, 28.49], [-1.55, 3.31, 28.79], [-3.89, 5.35, 29.35], [-1.94, 5.25, 28.86], [-2.69, 1.56, 29.82], [-0.75, 1.0, 29.71], [-4.5, 2.17, 30.5], [-6.45, 8.48, 57.24], [-6.67, 11.29, 55.52], [-4.53, 8.64, 55.88], [-4.33, 6.71, 54.41], [-6.97, 8.88, 53.33], [-3.96, 9.01, 51.96], [-8.87, 8.74, 51.89], [-3.63, 6.02, 50.49], [-6.3, 8.38, 49.61], [-6.69, 11.31, 48.15], [-4.43, 8.48, 48.14], [-4.23, 6.58, 46.7], [-6.96, 8.86, 45.81], [-3.98, 9.01, 44.37], [-8.83, 8.75, 44.35], [-3.63, 6.02, 42.92], [-6.3, 8.38, 42.03], [-6.69, 11.31, 40.58], [-4.43, 8.48, 40.57], [-4.23, 6.58, 39.13], [-6.96, 8.86, 38.24], [-3.88, 8.93, 36.86], [-8.9, 8.82, 36.88], [-3.51, 5.87, 35.31], [-6.24, 8.51, 34.68], [-5.72, 10.64, 31.7], [-4.23, 8.44, 33.48], [-4.24, 6.62, 31.98], [-1.06, 3.84, 57.24], [-1.28, 6.65, 55.52], [0.87, 4.0, 55.88], [1.06, 2.07, 54.41], [-1.57, 4.24, 53.33], [1.43, 4.37, 51.96], [-3.47, 4.11, 51.89], [-11.61, 7.57, 50.49], [-0.91, 3.74, 49.61], [-1.29, 6.68, 48.15], [0.97, 3.84, 48.14], [1.16, 1.94, 46.7], [-1.56, 4.22, 45.81], [1.41, 4.38, 44.37], [-3.44, 4.11, 44.35], [-11.61, 7.57, 42.92], [-0.91, 3.74, 42.03], [-1.29, 6.68, 40.58], [0.97, 3.84, 40.57], [1.16, 1.94, 39.13], [-1.56, 4.22, 38.24], [1.35, 4.41, 36.73], [-3.47, 4.03, 36.81], [-11.7, 7.58, 35.34], [-0.95, 3.93, 34.05], [-0.95, 6.8, 32.35], [1.17, 3.85, 33.0], [1.4, 1.76, 31.81], [-9.04, 5.39, 57.24], [-9.25, 8.2, 55.52], [-7.11, 5.55, 55.88], [-6.92, 3.61, 54.41], [-9.55, 5.79, 53.33], [-6.55, 5.92, 51.96], [-11.45, 5.65, 51.89], [-6.22, 2.93, 50.49], [-8.89, 5.28, 49.61], [-9.27, 8.22, 48.15], [-7.01, 5.39, 48.14], [-6.81, 3.49, 46.7], [-9.54, 5.77, 45.81], [-6.57, 5.92, 44.37], [-11.41, 5.66, 44.35], [-6.22, 2.93, 42.92], [-8.89, 5.28, 42.03], [-9.27, 8.22, 40.58], [-7.01, 5.39, 40.57], [-6.81, 3.49, 39.13], [-9.54, 5.77, 38.24], [-6.51, 5.87, 36.8], [-11.44, 5.68, 36.79], [-0.96, 9.0, 35.2], [-9.03, 5.25, 34.6], [-9.17, 8.22, 33.56], [-7.1, 5.58, 33.22], [-7.23, 4.01, 31.43], [1.52, 6.93, 57.24], [-3.86, 3.56, 55.52], [-1.72, 0.91, 55.88], [3.64, 5.16, 54.41], [1.01, 7.33, 53.33], [-1.15, 1.28, 51.96], [-0.89, 7.2, 51.89], [-9.02, 10.66, 50.49], [1.67, 6.83, 49.61], [-3.88, 3.59, 48.15], [-1.62, 0.75, 48.14], [3.75, 5.03, 46.7], [1.02, 7.32, 45.81], [-1.17, 1.28, 44.37], [-0.85, 7.21, 44.35], [-9.02, 10.66, 42.92], [1.67, 6.83, 42.03], [-3.88, 3.59, 40.58], [-1.62, 0.75, 40.57], [3.75, 5.03, 39.13], [1.02, 7.32, 38.24], [-1.22, 1.33, 36.8], [-0.83, 7.14, 36.71], [-9.01, 10.73, 35.46], [1.77, 6.81, 34.18], [-4.06, 3.61, 32.75], [-1.51, 0.7, 32.75], [-9.0, 10.91, 31.75]], "relaxed_positions_A": [[-7.91, 5.15, 6.76], [-5.38, 6.7, 7.02], [-9.64, 6.0, 7.15], [-5.27, 8.49, 7.94], [-3.28, 8.29, 7.56], [-5.72, 10.42, 8.09], [-7.7, 11.65, 8.38], [-6.82, 7.69, 8.96], [-9.06, 6.16, 9.23], [-2.54, 8.14, 9.48], [-7.37, 3.92, 9.83], [-4.52, 8.65, 9.94], [-4.85, 10.8, 10.23], [-11.84, 5.73, 10.45], [-5.87, 7.65, 11.3], [-1.85, 7.93, 11.41], [-7.81, 10.61, 11.77], [-8.79, 5.1, 11.89], [-5.97, 9.77, 11.94], [-4.33, 7.72, 12.89], [-6.66, 6.21, 12.94], [-2.49, 6.87, 13.04], [-7.43, 3.45, 13.48], [-4.44, 9.8, 13.55], [-9.83, 5.56, 14.32], [-5.51, 6.76, 14.63], [-5.78, 8.9, 14.89], [-1.88, 7.4, 14.96], [-7.69, 9.38, 15.4], [-7.47, 11.39, 15.78], [-3.45, 9.75, 16.03], [-8.81, 5.77, 16.22], [-4.48, 7.01, 16.54], [-6.87, 9.11, 17.29], [-4.79, 8.86, 17.34], [-11.94, 5.59, 17.82], [-10.05, 4.69, 18.0], [-1.66, 6.21, 18.01], [-5.54, 7.51, 18.9], [-3.33, 9.03, 18.9], [-1.44, 8.13, 19.08], [-8.59, 4.86, 19.56], [-7.51, 10.79, 19.62], [-2.72, 6.71, 20.37], [-4.57, 7.95, 20.69], [-4.76, 10.16, 20.88], [-6.92, 8.52, 21.12], [-6.7, 10.53, 21.5], [-5.32, 6.32, 21.94], [-7.59, 4.83, 22.01], [-1.69, 6.97, 22.28], [-3.55, 8.16, 22.59], [-3.77, 10.1, 23.36], [-5.95, 10.27, 23.42], [-4.7, 6.85, 23.87], [-6.71, 7.51, 23.97], [-9.05, 6.0, 24.02], [-7.43, 3.97, 25.01], [-4.57, 8.61, 25.0], [-6.57, 9.29, 25.12], [-11.48, 5.86, 25.54], [-7.5, 6.04, 25.63], [-1.56, 7.99, 26.43], [-3.4, 9.13, 26.7], [-8.84, 5.14, 27.09], [-5.9, 9.82, 27.01], [-10.79, 5.62, 27.5], [-4.36, 7.54, 27.71], [-12.71, 5.92, 27.93], [-6.65, 8.24, 28.37], [-2.48, 9.41, 28.7], [-10.03, 5.62, 29.47], [-8.0, 5.22, 29.15], [-3.76, 7.83, 29.75], [-1.79, 6.96, 29.88], [-5.46, 8.98, 29.9], [-8.92, 11.33, 6.76], [-11.56, 6.7, 7.02], [2.72, 6.0, 7.15], [1.92, 2.3, 7.94], [-9.46, 8.29, 7.56], [1.47, 4.24, 8.09], [-0.52, 5.46, 8.38], [0.37, 1.51, 8.96], [3.3, 6.16, 9.23], [-8.71, 8.14, 9.48], [-8.38, 10.11, 9.83], [-10.7, 8.65, 9.94], [2.34, 4.61, 10.23], [0.51, 5.73, 10.45], [-12.05, 7.65, 11.3], [-8.03, 7.93, 11.41], [-0.62, 4.43, 11.77], [3.56, 5.1, 11.89], [1.22, 3.58, 11.94], [-10.5, 7.72, 12.89], [-12.84, 6.21, 12.94], [-8.67, 6.87, 13.04], [-8.44, 9.63, 13.48], [2.75, 3.62, 13.55], [2.53, 5.56, 14.32], [-11.69, 6.76, 14.63], [1.41, 2.71, 14.89], [-8.06, 7.4, 14.96], [-0.5, 3.19, 15.4], [-0.28, 5.2, 15.78], [-9.63, 9.75, 16.03], [3.54, 5.77, 16.22], [-10.65, 7.01, 16.54], [0.32, 2.93, 17.29], [-10.96, 8.86, 17.34], [0.42, 5.59, 17.82], [2.31, 4.69, 18.0], [-7.84, 6.21, 18.01], [-11.72, 7.51, 18.9], [-9.51, 9.03, 18.9], [-7.62, 8.13, 19.08], [3.76, 4.86, 19.56], [-0.33, 4.61, 19.62], [-8.9, 6.71, 20.37], [-10.74, 7.95, 20.69], [2.43, 3.97, 20.88], [0.27, 2.34, 21.12], [0.49, 4.35, 21.5], [-11.49, 6.32, 21.94], [-8.61, 11.01, 22.01], [-7.87, 6.97, 22.28], [-9.73, 8.16, 22.59], [-9.95, 10.1, 23.36], [1.24, 4.09, 23.42], [-10.88, 6.85, 23.87], [0.48, 1.33, 23.97], [3.3, 6.0, 24.02], [-8.41, 10.15, 24.97], [-10.78, 8.65, 24.98], [0.57, 3.12, 25.11], [0.85, 5.82, 25.51], [4.87, 6.04, 25.63], [-7.69, 7.98, 26.39], [-9.56, 9.12, 26.61], [3.46, 5.13, 26.97], [1.12, 3.63, 27.05], [1.51, 5.61, 27.44], [-10.62, 7.66, 27.78], [-0.41, 6.03, 27.9], [0.46, 2.01, 28.35], [-8.59, 9.46, 28.45], [2.22, 5.39, 29.34], [4.26, 5.16, 29.04], [-9.68, 8.05, 29.73], [-7.84, 7.13, 29.83], [1.64, 2.31, 30.14], [-1.73, 5.15, 6.76], [0.8, 6.7, 7.02], [-3.46, 6.0, 7.15], [-4.26, 2.3, 7.94], [-2.27, 2.1, 7.56], [-4.71, 4.24, 8.09], [-6.69, 5.46, 8.38], [-0.64, 7.69, 8.96], [-2.88, 6.16, 9.23], [-1.52, 1.96, 9.48], [-1.19, 3.92, 9.83], [-3.51, 2.46, 9.94], [-3.84, 4.61, 10.23], [-5.67, 5.73, 10.45], [0.3, 7.65, 11.3], [-0.84, 1.75, 11.41], [-6.8, 4.43, 11.77], [-2.62, 5.1, 11.89], [-4.96, 3.58, 11.94], [-3.31, 1.54, 12.89], [-0.49, 6.21, 12.94], [-1.48, 0.69, 13.04], [-1.25, 3.45, 13.48], [-3.43, 3.62, 13.55], [-3.65, 5.56, 14.32], [0.67, 6.76, 14.63], [-4.77, 2.71, 14.89], [-0.87, 1.21, 14.96], [-6.68, 3.19, 15.4], [-6.45, 5.2, 15.78], [-2.44, 3.56, 16.03], [-2.63, 5.77, 16.22], [1.7, 7.01, 16.54], [-5.86, 2.93, 17.29], [-3.77, 2.67, 17.34], [-5.76, 5.59, 17.82], [-3.87, 4.69, 18.0], [4.52, 6.21, 18.01], [0.64, 7.51, 18.9], [-2.32, 2.85, 18.9], [-0.43, 1.95, 19.08], [-2.41, 4.86, 19.56], [-6.5, 4.61, 19.62], [3.46, 6.71, 20.37], [-3.55, 1.77, 20.69], [-3.75, 3.97, 20.88], [-0.74, 8.52, 21.12], [-5.68, 4.35, 21.5], [0.86, 6.32, 21.94], [-1.42, 4.83, 22.01], [-0.68, 0.78, 22.28], [-2.54, 1.98, 22.59], [-2.76, 3.92, 23.36], [-4.93, 4.09, 23.42], [1.47, 6.85, 23.87], [-0.53, 7.51, 23.97], [-2.87, 6.0, 24.02], [-1.25, 3.96, 24.99], [-3.58, 2.44, 25.02], [-5.59, 3.1, 25.14], [-5.34, 5.78, 25.5], [-1.32, 6.07, 25.6], [-0.59, 1.79, 26.42], [-2.43, 2.89, 26.73], [-2.71, 5.08, 26.93], [-4.99, 3.58, 27.08], [-4.67, 5.55, 27.43], [1.73, 7.62, 27.86], [-6.55, 5.97, 27.94], [-0.45, 8.23, 28.52], [-1.51, 3.3, 28.82], [-3.91, 5.33, 29.33], [-1.95, 5.21, 28.88], [-2.76, 1.38, 30.01], [-0.79, 0.9, 29.64], [-4.61, 2.14, 30.44], [-6.59, 8.61, 57.31], [-6.81, 11.42, 55.58], [-4.66, 8.77, 55.95], [-4.47, 6.83, 54.48], [-7.1, 9.01, 53.4], [-4.1, 9.14, 52.03], [-9.0, 8.87, 51.95], [-3.77, 6.15, 50.56], [-6.44, 8.5, 49.67], [-6.82, 11.44, 48.22], [-4.56, 8.61, 48.21], [-4.36, 6.71, 46.77], [-7.09, 8.99, 45.88], [-4.12, 9.14, 44.44], [-8.96, 8.88, 44.41], [-3.77, 6.15, 42.99], [-6.44, 8.5, 42.1], [-6.82, 11.44, 40.65], [-4.56, 8.61, 40.64], [-4.36, 6.71, 39.2], [-7.09, 8.99, 38.31], [-4.01, 9.06, 36.92], [-9.04, 8.91, 36.95], [-3.64, 5.99, 35.42], [-6.34, 8.6, 34.64], [-5.82, 10.65, 31.65], [-4.29, 8.5, 33.48], [-4.31, 6.64, 32.03], [-1.2, 3.97, 57.31], [-1.41, 6.78, 55.58], [0.73, 4.13, 55.95], [0.92, 2.2, 54.48], [-1.71, 4.37, 53.4], [1.29, 4.5, 52.03], [-3.61, 4.23, 51.95], [-11.74, 7.7, 50.56], [-1.05, 3.87, 49.67], [-1.43, 6.81, 48.22], [0.83, 3.97, 48.21], [1.03, 2.07, 46.77], [-1.7, 4.35, 45.88], [1.27, 4.5, 44.44], [-3.57, 4.24, 44.41], [-11.74, 7.7, 42.99], [-1.05, 3.87, 42.1], [-1.43, 6.81, 40.65], [0.83, 3.97, 40.64], [1.03, 2.07, 39.2], [-1.7, 4.35, 38.31], [1.27, 4.53, 36.82], [-3.62, 4.14, 36.9], [-11.88, 7.62, 35.46], [-0.87, 4.28, 34.22], [-0.95, 7.01, 32.36], [1.16, 4.08, 32.98], [1.06, 1.9, 31.81], [-9.17, 5.51, 57.31], [-9.39, 8.32, 55.58], [-7.24, 5.68, 55.95], [-7.05, 3.74, 54.48], [-9.68, 5.92, 53.4], [-6.68, 6.05, 52.03], [-11.59, 5.78, 51.95], [-6.35, 3.06, 50.56], [-9.02, 5.41, 49.67], [-9.4, 8.35, 48.22], [-7.14, 5.52, 48.21], [-6.95, 3.62, 46.77], [-9.67, 5.9, 45.88], [-6.7, 6.05, 44.44], [-11.55, 5.79, 44.41], [-6.35, 3.06, 42.99], [-9.02, 5.41, 42.1], [-9.4, 8.35, 40.65], [-7.14, 5.52, 40.64], [-6.95, 3.62, 39.2], [-9.67, 5.9, 38.31], [-6.65, 6.01, 36.85], [-11.6, 5.72, 36.89], [-1.08, 9.14, 35.29], [-9.12, 5.29, 34.55], [-9.4, 8.29, 33.68], [-7.2, 5.7, 33.21], [-7.23, 4.08, 31.46], [1.39, 7.06, 57.31], [-4.0, 3.69, 55.58], [-1.85, 1.04, 55.95], [3.51, 5.29, 54.48], [0.87, 7.46, 53.4], [-1.29, 1.41, 52.03], [-1.03, 7.33, 51.95], [-9.16, 10.79, 50.56], [1.54, 6.96, 49.67], [-4.01, 3.71, 48.22], [-1.75, 0.88, 48.21], [3.61, 5.16, 46.77], [0.88, 7.44, 45.88], [-1.31, 1.41, 44.44], [-0.99, 7.33, 44.41], [-9.16, 10.79, 42.99], [1.54, 6.96, 42.1], [-4.01, 3.71, 40.65], [-1.75, 0.88, 40.64], [3.61, 5.16, 39.2], [0.88, 7.44, 38.31], [-1.37, 1.47, 36.87], [-0.97, 7.28, 36.79], [-9.1, 10.82, 35.52], [1.69, 6.91, 34.23], [-3.88, 3.66, 33.03], [-1.79, 1.17, 32.61], [-9.01, 10.19, 31.36]], "largest_force_eV_per_A": 0.03}, "notes_on_the_results": {"warnings": ["In r²SCAN's narrower gaps the two crystals' bands overlap, so charge that passes between them may make the offsets too small.", "The joined cell has rearranged, moving an atom of Ba in BaSe₃ by 1.9 Å, and another search could end elsewhere.", "The crystals have begun to react or mix, and the values include that. These atoms have lost at least half of their shortest bonds to their own crystal, and are bonded to the other: 1 Se of BaSe₃ (from Se to Sn)."]}, "run_times": ["structure search with the learned potential PET-MAD and D3 (340 atoms): 1,423 s on 16 vCPUs (AMD EPYC).", "r²SCAN+rVV10 potentials and edges of a bulk crystal in our DFT code, 2 runs (8 to 38 atoms): 6 to 14 s each on 16 vCPUs (AMD EPYC).", "HSE06 band edges of a bulk crystal in our DFT code (38 atoms): 17 s on 60 vCPUs (AMD EPYC).", "HSE06 band edges of a bulk crystal in our DFT code (8 atoms): 23 s on 16 vCPUs (AMD EPYC).", "r²SCAN+rVV10 relaxation of a slab in our DFT code, 8 runs (112 to 340 atoms): 136 to 4,359 s each on 16 vCPUs (AMD EPYC, Intel Xeon).", "r²SCAN+rVV10 single point of a slab in our DFT code, 3 runs (340 atoms): 603 to 634 s each on 60 vCPUs (Intel Xeon).", "r²SCAN+rVV10 single point of a slab in our DFT code, 4 runs (112 to 228 atoms): 188 to 464 s each on 16 vCPUs (AMD EPYC, Intel Xeon)."]}